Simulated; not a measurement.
{"material": "Fd-3m C(111) on P-3m1 SnSe₂(0001)", "family": "junctions of semiconductors and insulators", "design": {"substrate": "SnSe2", "film": "C", "fit": 1}, "method": "One abrupt interface between two stoichiometric slabs in vacuum, at 0 K, with the film strained to the substrate. Indices are on the axes of each space group's standard setting. Each crystal was relaxed beforehand in r²SCAN+rVV10 in VASP. The learned potential PET-MAD ranked its faces and endings, and with D3 chose the arrangement, and but for magnetic metals and some other magnets set the film's thinning and inner displacements and each slab's far face, which DFT holds as they are. r²SCAN+rVV10 in our DFT code (PAW, 480 eV, dipole correction) relaxed up to 6 Å on each side of the interface, and the same atoms of each slab alone, for up to three pairs of endings. The values are those of the pair with the highest work of separation less the cost of its two cuts, which is the potential's less what the bare slabs gain in DFT. A bare slab of diamond, Si, Ge or SiC is then run again, as a single point, from parallel spins on its atoms that lack a fourth neighbour. If that lowers it by over 0.02 J/m², the joined cell is run from the same start. A cell that spin lowers by over 0.005 J/m², and leaves with a force of over 0.3 eV/Å, is relaxed again with it, and each cell's lowest state counts. That is done for the first pair of endings, and for any other that trails it by less than the first's bare slabs gain plus 0.15 J/m², and their ranking then counts each joined cell's gain too. Band edges are those of the unstrained bulk crystals in HSE06, plus any spin–orbit shift, lined up by the atoms' potentials in each slab's middle, and followed to the interface along any field there. The spin–orbit shifts of SnSe₂ are from r²SCAN in VASP.", "check_against_measurements": {"summary": "The valence offsets were compared with published measurements on 103 pairs, whatever face was measured, and the conduction offsets on 40, many of them derived from measured gaps. They were 0.91 and 0.93 eV off (root mean square). Half of the valence offsets were within 0.38 eV, but 19 missed by over 1 eV, and the worst by 3.9 eV. Sorted afterwards, those with a face that is said to be made neutral by a partly filled plane, or with a warning of a field, did no better than predicting no change, and those with a gap of over 6 eV were about 1.2 eV off. The work and the dipole are unchecked. About a fifth of the library was added after this comparison: most of its magnets, ordered alloys and semimetals, every crystal of over 24 atoms, and those with Pr, Nd or a noble gas.", "properties": {"valence offset": {"bar": "missed, with a mean error in a change of 0.92 eV, against a bar of 0.35 and 1.76 for predicting no change", "least_change_taken_as_resolved": "0.95 eV"}, "conduction offset": {"bar": "missed, with a mean error in a change of 0.70 eV, against a bar of 0.35 and 1.42 for predicting no change", "least_change_taken_as_resolved": "0.95 eV"}}}, "known_limit": "Our DFT code often warns that a k-mesh, which is shifted off Γ, lacks the crystal's symmetry. For 107 bulk crystals with that warning, the HSE06 gaps were within 0.1 eV of VASP's. Its effect on the slabs is untested.", "warnings": ["Nothing tests how far the two crystals would react in time, or whether this interface could be grown. Other faces, endings or oxygen contents can give very different values."], "caution": "Some of these results are doubtful; see the notes after them.", "substrate": {"formula": "SnSe2", "space_group": "P-3m1", "lattice_lengths_A": [3.835, 3.835, 6.22], "face": "(0001)", "cells_in_the_ending": 1, "outer_planes_before_relaxing": "Se, Sn at 1.6 Å", "on_the_relaxed_bare_face": "each element's outermost atom lies at a depth of 0.0 Å for Se and 1.6 Å for Sn", "hse06_gap_eV": 1.25, "r2scan_rvv10_gap_without_spin_orbit_coupling_eV": 0.89, "spin_orbit_coupling_included": true, "bare_ionisation_energy_eV": 6.45, "bare_electron_affinity_eV": 5.2}, "film": {"formula": "C", "space_group": "Fd-3m", "lattice_lengths_A": [3.559, 3.559, 3.559], "face": "(111)", "cells_in_the_ending": 1, "outer_planes_before_relaxing": "C, C at 0.5 Å, C at 2.1 Å, C at 2.6 Å", "note": "The lattice lengths are the unstrained crystal's, and the bare levels the strained film's.", "hse06_gap_eV": 5.3, "r2scan_rvv10_gap_without_spin_orbit_coupling_eV": 4.34, "spin_orbit_coupling_included": false, "bare_ionisation_energy_eV": null, "bare_electron_affinity_eV": null}, "fit": "7 cells of C(111) on 3 of SnSe₂(0001), with [12-3] along [1-100], in 38.2 Å² and 141 atoms; the film is strained by −0.2% and −0.2% in the plane and +0.2% along its normal", "values": {"valence_offset_eV": null, "conduction_offset_eV": null, "work_of_separation_J_per_m2": null, "shortest_distance_across_A": 2.09, "interface_dipole_eV": null, "alignment": null}, "standard_errors": {}, "definitions": {"valence_offset_eV": "The film's valence edge less the substrate's.", "conduction_offset_eV": "The film's conduction edge less the substrate's.", "work_of_separation_J_per_m2": "The energy to part the interface into two relaxed slabs, with the film still strained.", "shortest_distance_across_A": "The shortest distance between an atom of the substrate and one of the film.", "interface_dipole_eV": "How far joining raises the film's levels against the substrate's, from where a common vacuum level puts them."}, "search": ["SnSe₂ ends, before relaxing and in one cell of its face, in Se, Sn at 1.6 Å", "C ends, before relaxing and in one cell of its face, in C, C at 0.5 Å, C at 2.1 Å, C at 2.6 Å", "the far face of C, away from the interface, is capped with hydrogen, which the count of atoms includes"], "other_endings": [], "bonding": "shortest distance across 2.09 Å (C–Se, the film's atom first); contacts within 1.17 times their covalent radii and 0.7 Å of both atoms' shortest: C–Se 7.9 per nm² at 2.09–2.11 Å", "structure": {"cell_A": [[0.0, 6.642, 0.0], [-5.752, -3.321, 0.0], [0.0, 0.0, 51.2]], "symbols": "Se Sn Se Se Sn Se Se Sn Se Se Sn Se Se Sn Se Se Sn Se Se Sn Se Se Sn Se Se Sn Se Se Sn Se Se Sn Se Se Sn Se C C C C C C C C C C C C C C H C C C C C C C C C C C C C C H C C C C C C C C C C C C C C H C C C C C C C C C C C C C C H C C C C C C C C C C C C C C H C C C C C C C C C C C C C C H C C C C C C C C C C C C C C H", "substrate_atoms": 36, "positions_from_the_learned_potential_A": [[-1.91, 1.11, 6.65], [-3.83, 0.0, 8.21], [-3.83, 2.22, 9.79], [-1.92, 1.11, 12.82], [-3.83, -0.0, 14.4], [-3.83, 2.21, 15.97], [-1.92, 1.11, 19.04], [-3.83, -0.0, 20.62], [-3.83, 2.21, 22.19], [-1.82, 1.04, 25.16], [-3.77, -0.12, 26.56], [-3.44, 2.05, 28.59], [-3.83, -2.21, 6.65], [-5.74, 3.32, 8.21], [-5.75, -1.1, 9.79], [-3.83, -2.21, 12.82], [0.0, 0.0, 14.4], [0.0, 2.21, 15.97], [-3.83, -2.21, 19.04], [0.0, 0.0, 20.62], [0.0, 2.21, 22.19], [-3.98, 4.31, 25.06], [-5.64, 3.36, 27.26], [-5.48, -0.78, 28.95], [-5.74, 1.11, 6.65], [-1.91, 3.32, 8.21], [-1.91, 5.54, 9.79], [0.0, 4.43, 12.82], [-1.92, 3.32, 14.4], [-1.92, 5.53, 15.97], [0.0, 4.43, 19.04], [-1.92, 3.32, 20.62], [-1.92, 5.53, 22.19], [-5.72, 1.29, 25.34], [-2.01, 3.29, 26.34], [-1.61, 4.82, 28.61], [-4.04, -0.3, 43.45], [-2.67, 0.17, 42.97], [-2.67, 0.17, 41.43], [-3.76, 1.12, 40.91], [-3.76, 1.12, 39.38], [-4.04, -0.3, 38.86], [-4.04, -0.3, 37.32], [-2.67, 0.17, 36.8], [-2.67, 0.17, 35.26], [-3.76, 1.12, 34.74], [-3.76, 1.12, 33.2], [-4.04, -0.3, 32.72], [-4.02, -0.3, 31.15], [-2.67, 0.16, 30.71], [-4.03, -0.3, 44.55], [-5.68, -2.2, 43.45], [-4.31, -1.72, 42.97], [-4.31, -1.72, 41.43], [-5.4, -0.78, 40.91], [-5.4, -0.78, 39.38], [-5.68, -2.2, 38.86], [-5.68, -2.2, 37.32], [-4.31, -1.72, 36.8], [-4.31, -1.72, 35.26], [-5.4, -0.78, 34.74], [-5.41, -0.78, 33.22], [-5.68, -2.2, 32.72], [-5.68, -2.22, 31.16], [-4.35, -1.69, 30.68], [-5.68, -2.2, 44.55], [-3.21, 3.97, 43.45], [-1.84, 4.44, 42.97], [-1.84, 4.44, 41.43], [-2.94, -1.25, 40.91], [-2.94, -1.25, 39.38], [-3.21, 3.97, 38.86], [-3.21, 3.97, 37.32], [-1.84, 4.44, 36.8], [-1.84, 4.44, 35.26], [-2.94, -1.25, 34.74], [-2.94, -1.26, 33.2], [-3.22, 3.97, 32.67], [-3.23, 3.97, 31.0], [-1.83, 4.47, 30.64], [-3.21, 3.97, 44.55], [-1.57, -0.78, 43.45], [-0.2, 6.34, 42.97], [-0.2, 6.34, 41.43], [-1.3, 0.65, 40.91], [-1.3, 0.65, 39.38], [-1.57, -0.78, 38.86], [-1.57, -0.78, 37.32], [-0.2, 6.34, 36.8], [-0.2, 6.34, 35.26], [-1.3, 0.65, 34.74], [-1.3, 0.65, 33.21], [-1.57, -0.78, 32.71], [-1.57, -0.75, 31.12], [-0.21, 6.35, 30.67], [-1.57, -0.78, 44.55], [-4.86, 2.07, 43.45], [-3.49, 2.54, 42.97], [-3.49, 2.54, 41.43], [-4.58, 3.49, 40.91], [-4.58, 3.49, 39.38], [-4.86, 2.07, 38.86], [-4.86, 2.07, 37.32], [-3.49, 2.55, 36.8], [-3.49, 2.55, 35.26], [-4.58, 3.49, 34.74], [-4.58, 3.49, 33.19], [-4.86, 2.06, 32.69], [-4.88, 2.07, 31.04], [-3.49, 2.52, 30.58], [-4.86, 2.07, 44.55], [-2.39, 1.6, 43.45], [-1.02, 2.07, 42.97], [-1.02, 2.07, 41.43], [-2.12, 3.02, 40.91], [-2.12, 3.02, 39.38], [-2.39, 1.6, 38.86], [-2.39, 1.6, 37.32], [-1.02, 2.07, 36.8], [-1.02, 2.07, 35.26], [-2.12, 3.02, 34.74], [-2.12, 3.02, 33.19], [-2.39, 1.6, 32.69], [-2.39, 1.58, 31.07], [-0.98, 2.08, 30.7], [-2.39, 1.6, 44.55], [-0.75, 3.49, 43.45], [-5.13, 0.65, 42.97], [-5.13, 0.65, 41.43], [-0.47, 4.92, 40.91], [-0.47, 4.92, 39.38], [-0.75, 3.49, 38.86], [-0.75, 3.49, 37.32], [-5.13, 0.65, 36.8], [-5.13, 0.65, 35.26], [-0.47, 4.92, 34.74], [-0.47, 4.92, 33.21], [-0.76, 3.5, 32.72], [-0.75, 3.5, 31.17], [-5.14, 0.6, 30.7], [-0.75, 3.49, 44.55]], "relaxed_positions_A": [[-1.91, 1.11, 6.65], [-3.83, 0.0, 8.21], [-3.83, 2.22, 9.79], [-1.92, 1.11, 12.82], [-3.83, 0.0, 14.4], [-3.83, 2.21, 15.97], [-1.92, 1.11, 19.04], [-3.83, 0.0, 20.62], [-3.83, 2.21, 22.19], [-2.13, 1.02, 25.22], [-4.0, -0.18, 26.72], [-3.97, 2.11, 28.63], [-3.83, -2.21, 6.65], [-5.74, 3.32, 8.21], [-5.75, -1.1, 9.79], [-3.83, -2.21, 12.82], [0.0, 0.0, 14.4], [0.0, 2.21, 15.97], [-3.83, -2.21, 19.04], [0.0, 0.0, 20.62], [0.0, 2.21, 22.19], [-3.91, 4.26, 25.22], [-5.93, 3.14, 26.66], [-6.03, -1.32, 28.63], [-5.74, 1.11, 6.65], [-1.91, 3.32, 8.21], [-1.91, 5.54, 9.79], [0.0, 4.43, 12.82], [-1.92, 3.32, 14.4], [-1.92, 5.53, 15.97], [0.0, 4.43, 19.04], [-1.92, 3.32, 20.62], [-1.92, 5.53, 22.19], [-5.96, 0.84, 25.23], [-2.1, 3.14, 26.92], [-2.07, 5.28, 28.64], [-4.01, -0.23, 43.43], [-2.64, 0.25, 42.95], [-2.64, 0.25, 41.4], [-3.74, 1.19, 40.89], [-3.74, 1.19, 39.35], [-4.01, -0.23, 38.84], [-4.01, -0.23, 37.29], [-2.64, 0.25, 36.78], [-2.64, 0.25, 35.24], [-3.74, 1.19, 34.72], [-3.73, 1.2, 33.17], [-4.01, -0.23, 32.67], [-4.01, -0.23, 31.05], [-2.63, 0.23, 30.68], [-4.01, -0.23, 44.53], [-5.65, -2.13, 43.43], [-4.28, -1.65, 42.95], [-4.28, -1.65, 41.4], [-5.38, -0.7, 40.89], [-5.38, -0.7, 39.35], [-5.65, -2.13, 38.84], [-5.65, -2.13, 37.29], [-4.28, -1.65, 36.78], [-4.28, -1.65, 35.24], [-5.38, -0.7, 34.72], [-5.39, -0.7, 33.17], [-5.65, -2.12, 32.69], [-5.65, -2.13, 31.12], [-4.3, -1.65, 30.69], [-5.65, -2.13, 44.53], [-3.19, 4.04, 43.43], [-1.82, 4.51, 42.95], [-1.82, 4.51, 41.4], [-2.92, -1.18, 40.89], [-2.91, -1.18, 39.35], [-3.19, 4.04, 38.84], [-3.19, 4.04, 37.29], [-1.82, 4.52, 36.78], [-1.82, 4.52, 35.24], [-2.91, -1.18, 34.72], [-2.92, -1.18, 33.17], [-3.19, 4.04, 32.66], [-3.2, 4.04, 31.04], [-1.83, 4.55, 30.61], [-3.19, 4.04, 44.53], [-1.55, -0.7, 43.43], [-0.18, 6.41, 42.95], [-0.18, 6.41, 41.4], [-1.27, 0.72, 40.89], [-1.27, 0.72, 39.35], [-1.55, -0.7, 38.84], [-1.55, -0.7, 37.29], [-0.18, 6.41, 36.78], [-0.18, 6.41, 35.24], [-1.27, 0.72, 34.72], [-1.27, 0.72, 33.18], [-1.54, -0.7, 32.69], [-1.54, -0.69, 31.13], [-0.17, 6.41, 30.72], [-1.54, -0.7, 44.53], [-4.83, 2.14, 43.43], [-3.46, 2.62, 42.95], [-3.46, 2.62, 41.4], [-4.56, 3.57, 40.89], [-4.56, 3.57, 39.35], [-4.83, 2.14, 38.84], [-4.83, 2.14, 37.29], [-3.46, 2.62, 36.78], [-3.46, 2.62, 35.24], [-4.56, 3.57, 34.72], [-4.56, 3.57, 33.18], [-4.83, 2.15, 32.69], [-4.84, 2.14, 31.13], [-3.49, 2.6, 30.6], [-4.83, 2.14, 44.53], [-2.37, 1.67, 43.43], [-1.0, 2.14, 42.95], [-1.0, 2.14, 41.4], [-2.09, 3.09, 40.89], [-2.09, 3.09, 39.35], [-2.37, 1.67, 38.84], [-2.37, 1.67, 37.29], [-1.0, 2.14, 36.78], [-1.0, 2.14, 35.24], [-2.09, 3.09, 34.72], [-2.1, 3.09, 33.17], [-2.36, 1.67, 32.65], [-2.36, 1.66, 31.03], [-0.96, 2.14, 30.6], [-2.37, 1.67, 44.53], [-0.72, 3.57, 43.43], [-5.11, 0.72, 42.95], [-5.11, 0.72, 41.4], [-0.45, 4.99, 40.89], [-0.45, 4.99, 39.35], [-0.72, 3.57, 38.84], [-0.72, 3.57, 37.29], [-5.11, 0.72, 36.78], [-5.11, 0.72, 35.24], [-0.45, 4.99, 34.72], [-0.45, 4.99, 33.18], [-0.74, 3.58, 32.66], [-0.72, 3.58, 31.04], [-5.1, 0.74, 30.69], [-0.72, 3.57, 44.53]], "largest_force_eV_per_A": 0.208}, "spins_of_the_dangling_bonds": ["from a start with parallel spins, and in our DFT code's spheres, the 7 atoms with dangling bonds on C's joining face keep 0.36 to 0.37 µB when it's bare, and 0.01 to 0.23 µB, of both signs, in the joined cell", "spin on the dangling bonds of its joining face lowers C's bare slab by 1.25 J/m², once it's relaxed again", "starting the dangling bonds with spin lowers the joined cell by 0.09 J/m², once it's relaxed again"], "notes_on_the_results": {"warnings": ["Alone, the slab of C has states deep in its gap, as a face that isn't fully reconstructed does. Its bare levels, the dipole and the work may therefore be far from a real surface's, and so may the line-up where the crystals hardly bond.", "The joined cell has next to no gap in r²SCAN, so the offsets depend on how the states there are filled.", "The dangling bonds' spins were started only in the collinear ways that the method names, on structures that were found without them. r²SCAN often favours magnetism too much, and the real face may have none."], "why_null": "Values of bare_ionisation_energy_eV, bare_electron_affinity_eV, valence_offset_eV, conduction_offset_eV, work_of_separation_J_per_m2, interface_dipole_eV and alignment that aren't known to be sound are left out."}, "run_times": ["structure search with the learned potential PET-MAD and D3 (141 atoms): 774 s on 16 vCPUs (AMD EPYC).", "r²SCAN+rVV10 potentials and edges of a bulk crystal in our DFT code, 2 runs (2 to 3 atoms): 5 to 7 s each on 16 vCPUs (AMD EPYC, Intel Xeon).", "HSE06 band edges of a bulk crystal in our DFT code, 2 runs (2 to 3 atoms): 4 to 6 s each on 16 vCPUs (AMD EPYC).", "r²SCAN+rVV10 relaxation of a slab in our DFT code, 5 runs (36 to 141 atoms): 20 to 1,182 s each on 16 vCPUs (AMD EPYC).", "r²SCAN+rVV10 single point of a slab in our DFT code, 3 runs (36 to 141 atoms): 15 to 113 s each on 16 vCPUs (AMD EPYC).", "r²SCAN+rVV10 single point of a slab, from further starts of its spins, in our DFT code, 4 runs (105 to 141 atoms): 207 to 382 s each on 16 vCPUs (AMD EPYC, Intel Xeon).", "r²SCAN+rVV10 relaxation of a slab, from further starts of its spins, in our DFT code, 3 runs (105 to 141 atoms): 289 to 3,384 s each on 16 vCPUs (AMD EPYC).", "HSE06 band edges of SnSe₂, at listed points and over the zone, in our DFT code (3 atoms): 13 s on 16 vCPUs (AMD EPYC).", "HSE06 band edges of C, at listed points and over the zone, in our DFT code (2 atoms): 6 s on 16 vCPUs (AMD EPYC)."]}